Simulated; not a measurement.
{"subject": "The ideal tensile strength of the Σ5 (310)[001] symmetric tilt boundary of Cu (fcc), with S in place of Cu", "series": ["Tensile strength of the Σ5 (310)[001] symmetric tilt boundary of Cu (fcc) with guests, at 4.9 atoms per nm²", "Tensile strength of grain boundaries of Cu (fcc) with S"], "method": "Plane-wave PAW DFT in VASP 6.6.1 (our patched build, which its runs name), at 0 K, without vibrations or spin–orbit coupling. A periodic bicrystal is stretched along its boundaries' normal, with its width held at the bulk's and no shear strain, and its atoms are relaxed at each step. The strength is the highest normal stress on that path. r²SCAN, PBEsol and RPBE each have a path of their own, on their own lattice and with their own random shaking. The cell is too small for a crack or a dislocation to start locally, so this is an ideal strength, far above a real one. The cell has 40 sites, is 3.6 Å across at its narrowest, and has two equivalent boundaries about 12 Å apart. Their starting form was proposed by a search on potentials, relaxed by DFT in our DFT code, and scaled to VASP's lattice. Strains count from that clean cell's height. Each boundary has one S atom for every 0.20 nm², started at the site that was lowest for it in a wider cell, though another may be lower at this coverage. Whether so much would gather there isn't tested. A large guest's path starts compressed, and that of a small one on a site may start stretched. The clean boundary is pulled in the same cell, which may be wider than its smallest repeat, and so weaker. The steps are of 3% strain, until the stress has fallen by a fifth, or for three steps after its highest. A bicrystal goes on past such a fall while it has slid more than it has opened, and for up to six steps after its highest while its stress is rising again. In r²SCAN and RPBE the boundary with S was also taken on to at least 30% strain, and wherever those rules would have stopped it, the next step wasn't cut short for a low stress. Two more, of 1.5% and 0.75%, then start from the highest point so far, and from any earlier peak that it fell a fifth from. In a bicrystal they also start wherever a steep rise broke off, if it could have passed the highest stress by a tenth within them. Each step's start is shaken by 0.02 Å, and relaxed without symmetry, by an optimiser of ours, to 0.008 eV/Å, or until its stress is 30% under the highest. So a stress that is marked as not fully relaxed shows only where we stopped, and might have fallen to nothing. No test for saddles follows, and the highest point usually lies slightly past an instability. The datasets are Cu and S, the cutoff is 450 eV, and the Gaussian smearing is 0.15 eV. The bicrystal's mesh is 8×5×1. Stresses are corrected for the basis's own (Pulay) stress, which was found from the bulk's energies, and is +0.9 GPa in r²SCAN. The k-points that are listed for the lattice's runs are counted before the crystal's symmetry reduced them. The paths have no spin.", "known_errors": "In our tests, other shaking and a finer k-mesh changed 15 strengths of six boundaries by a median 2%, but one by over 10% (Cu with Bi), and moved Cu's stresses before the peak by up to 9% of its strength, and Al's by about 5%. Merely rerunning an Ir boundary that rearranges changed its strength by up to 12%. Doubling the cell's narrow side lowered the strength of Mo's Σ5 (310) by 11%, and made the Σ3 (111) of Mo and W give way sooner too, but didn't change that of NiAl's Σ5 (310). A second code, our DFT code, with the unstretched cell's height and shear relaxed, gave seven r²SCAN strengths from 5% lower to 0.5% higher. ", "lab_check": "This sort passed its lab check, of the sign of a guest's effect in metals, but with no margin. By the median of two or three boundaries, r²SCAN had the right sign for 36 of 37 pairs of guest and metal that mechanical tests find embrittled, and for 4 of 6 that they find strengthened. Three of those six changes are within 2% of zero, and it wrongly has Th weaken Ir by about 30%. Two more pairs had too few values. Most of the measurements are loose, and the strengths' sizes are unchecked.", "doubts": ["Some of these results are doubtful; see the notes after them."], "the_clean_boundary": {"strain_percent_and_stress_GPa": {"r²SCAN": [[0.0, 1.0], [3.0, 5.9], [6.0, 10.0], [9.0, 12.5], [12.0, 15.1], [15.0, 17.3], [15.75, 17.5], [16.5, 10.7, "not fully relaxed"], [18.0, 11.9, "not fully relaxed"], [21.0, 11.5, "not fully relaxed"], [24.0, 10.8, "not fully relaxed"]], "PBEsol": [[0.0, 0.9], [3.0, 6.2], [6.0, 10.4], [9.0, 13.7], [12.0, 16.0], [15.0, 18.0], [16.5, 18.6], [17.25, 11.4, "not fully relaxed"], [18.0, 12.5, "not fully relaxed"]], "RPBE": [[0.0, 0.6], [3.0, 4.5], [6.0, 7.5], [9.0, 9.6], [12.0, 11.4], [15.0, 12.7], [15.75, 12.6], [16.5, 8.4, "not fully relaxed"], [18.0, 8.3, "not fully relaxed"]]}, "strength_GPa": {"r²SCAN": 17.5, "PBEsol": 18.6, "RPBE": 12.7}, "r²SCAN_at_the_highest_stress": {"mean_sideways_stress_GPa": 12.2, "shear_stress_on_the_plane_GPa": 0.0}, "r²SCAN_structures": {"most_stretched_bond": {"atoms": "Cu–Cu", "length_A": {"at_0_percent": 2.89, "at_the_highest_stress": 4.15}, "its_nearer_atom_from_a_boundary_A": 0.0}, "roomiest_hole": {"at_0_percent": {"radius_to_the_nearest_nucleus_A": 2.0, "that_atom's_first_distance_from_a_boundary_A": 2}, "at_the_highest_stress": {"radius_to_the_nearest_nucleus_A": 2.2, "that_atom's_first_distance_from_a_boundary_A": 1}, "at_24_percent_not_fully_relaxed": {"radius_to_the_nearest_nucleus_A": 3.0, "that_atom's_first_distance_from_a_boundary_A": 2}}, "largest_sideways_slip_between_neighbours_A": {"at_the_highest_stress": 0.2, "at_24_percent_not_fully_relaxed": 2.2}}}, "the_boundary_with_S": {"strain_percent_and_stress_GPa": {"r²SCAN": [[0.0, -0.8], [3.0, 4.5], [6.0, 8.5], [7.5, 10.0], [8.25, 10.6], [9.0, 9.0], [9.75, 8.8], [10.5, 8.8], [12.0, 8.5], [15.0, 6.7], [18.0, 7.9], [21.0, 5.4, "not fully relaxed"], [24.0, 7.6], [27.0, 9.3], [27.75, 9.6], [28.5, 5.3, "not fully relaxed"], [30.0, 6.2, "not fully relaxed"]], "PBEsol": [[0.0, -0.2], [3.0, 5.3], [6.0, 9.5], [9.0, 12.3], [9.75, 10.3], [10.5, 10.0], [12.0, 10.1], [15.0, 7.9, "not fully relaxed"], [18.0, 8.7, "not fully relaxed"]], "RPBE": [[0.0, -0.3], [3.0, 3.8], [6.0, 6.8], [7.5, 6.9], [8.25, 5.9], [9.0, 6.0], [12.0, 5.5], [15.0, 4.4, "not fully relaxed"], [18.0, 1.9], [21.0, 4.0], [24.0, 5.7], [27.0, 6.9], [27.75, 4.5, "not fully relaxed"], [28.5, 5.0, "not fully relaxed"], [30.0, 4.3, "not fully relaxed"]]}, "last_stress_before_it_first_gave_way_GPa": {"RPBE": 6.9}, "strength_GPa": {"r²SCAN": 10.6, "PBEsol": 12.3}, "r²SCAN_at_the_highest_stress": {"mean_sideways_stress_GPa": 6.2, "shear_stress_on_the_plane_GPa": 0.0}, "r²SCAN_structures": {"most_stretched_bond": {"atoms": "Cu–S", "length_A": {"at_0_percent": 2.26, "at_the_highest_stress": 2.54}, "its_nearer_atom_from_a_boundary_A": 1.0}, "roomiest_hole": {"at_0_percent": {"radius_to_the_nearest_nucleus_A": 2.1, "that_atom's_first_distance_from_a_boundary_A": 1}, "at_the_highest_stress": {"radius_to_the_nearest_nucleus_A": 2.1, "that_atom's_first_distance_from_a_boundary_A": 1}, "at_30_percent_not_fully_relaxed": {"radius_to_the_nearest_nucleus_A": 3.2, "that_atom's_first_distance_from_a_boundary_A": 0}}, "largest_sideways_slip_between_neighbours_A": {"at_the_highest_stress": 0.1, "at_30_percent_not_fully_relaxed": 2.5}}}, "result": {"strength_GPa": {"r²SCAN": 10.6, "PBEsol": 12.3}, "change_from_the_clean_boundary_percent": {"r²SCAN": -39.4, "PBEsol": -33.5}}, "structure": {"about": "The bicrystal at its highest stress, relaxed in r²SCAN, in Cartesian Å. Its boundaries began near 0.5 and 0.0 of its height.", "cell": [[3.583, 0.0, 0.0], [0.0, 5.665, 0.0], [0.0, 0.0, 25.238]], "atoms": ["Cu 2.69 5.05 0.56", "Cu 0.90 0.99 0.03", "Cu 0.90 3.31 1.14", "Cu 2.69 1.61 1.80", "Cu 0.90 5.58 2.35", "Cu 2.69 3.90 2.93", "Cu 0.90 2.21 3.55", "Cu 2.69 0.52 4.19", "Cu 0.90 4.51 4.77", "Cu 2.69 2.83 5.35", "Cu 0.90 1.15 5.97", "Cu 2.69 5.12 6.57", "Cu 0.90 3.43 7.18", "Cu 2.69 1.74 7.78", "Cu 0.90 5.73 8.41", "Cu 2.69 4.08 8.95", "Cu 0.90 2.33 9.57", "Cu 2.69 0.61 10.29", "Cu 0.90 4.62 10.82", "Cu 0.90 0.64 13.18", "Cu 2.69 4.69 12.64", "Cu 2.70 2.38 13.75", "Cu 0.90 4.08 14.41", "Cu 2.70 0.11 14.97", "Cu 0.90 1.79 15.55", "Cu 2.70 3.48 16.16", "Cu 0.90 5.17 16.80", "Cu 2.70 1.18 17.38", "Cu 0.90 2.86 17.97", "Cu 2.70 4.54 18.59", "Cu 0.90 0.56 19.19", "Cu 2.70 2.25 19.80", "Cu 0.90 3.94 20.40", "Cu 2.70 -0.05 21.03", "Cu 0.90 1.61 21.56", "Cu 2.70 3.35 22.19", "Cu 0.90 5.07 22.90", "Cu 2.69 1.06 23.44", "S 2.69 2.79 11.26", "S 0.90 2.89 23.87"]}, "notes_on_the_results": {"doubts": ["In RPBE, the boundary with S has a step that didn't converge, so its highest stress is less sure.", "In RPBE, the boundary with S had parted by its highest stress, with no bond left between the grains' own atoms, so that stress is what the guest's own bonds bear across the gap, and not what the intact boundary bore."]}, "run_times": ["r²SCAN stresses of the perfect crystal, for its lattice, in VASP (1 atoms): 138 s on 16 vCPUs (AMD EPYC).", "PBEsol stresses of the perfect crystal, for its lattice, in VASP (1 atoms): 50 s on 16 vCPUs (AMD EPYC).", "RPBE stresses of the perfect crystal, for its lattice, in VASP (1 atoms): 86 s on 16 vCPUs (AMD EPYC).", "r²SCAN relaxation in VASP, 28 runs (40 atoms): 963 to 7,019 s each on 32 vCPUs (AMD EPYC, Intel Xeon).", "PBEsol relaxation in VASP, 18 runs (40 atoms): 345 to 6,182 s each on 32 vCPUs (AMD EPYC, Intel Xeon).", "RPBE relaxation in VASP, 24 runs (40 atoms): 656 to 4,379 s each on 32 vCPUs (AMD EPYC, Intel Xeon)."]}